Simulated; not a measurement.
{"formula": "Sc3IrGe3", "space_group": "Pnma", "property": "orbital make-up of the electronic states", "method": {"name": "r²SCAN, with Löwdin's projections of the states", "program": "our DFT code", "known_error": "In our tests on 61 crystals, our DFT code and VASP agreed within 0.05 eV on a centre and 1 point on a share nine times in ten, but another choice of orbitals often changes a share by 10 to 60% of itself, and typically moves a centre by 0.1 eV, or by 0.3 for an early metal's d and 0.7 for a metal's p."}, "notes": ["Our DFT code projects the states on free atoms' orbitals, made orthogonal by Löwdin's method, and our own script averages over energy, so counts and shares are approximate.", "A shell's centre is the mean energy of the middle 80% of its filled states, over all its element's atoms, and its marks are the means around their 10% and 90% points. Its count includes its share of the bonds, so a formally empty shell has one too.", "Energies are from the Fermi level, and states are counted down to −12 eV, or −17 for Sc 3d, Ge 4s and Ge 4p. A shell may have gaps between its marks, so its centre is a mean and needn't be a level. Weight in a distant band can pull a mark far out, and the centre too.", "Densities of states are of both spins, and are converged to about 5%, except beside narrow peaks and in dips. Those at the Fermi level are averaged over about 0.1 eV, so beside a steep edge they take in its tail.", "The rest of the states lies in shells that aren't named, such as most elements' outer s, or in no orbital, as between the atoms. Most metals' empty p shells aren't projected on, so their neighbours' counts and shares take in part of that weight.", "The d shell of Sc is wide enough to take in part of the neighbours' states, so its weight in the filled states and at the Fermi level can be too high.", "These states are calculated without spin–orbit coupling, which would split Ir 5d."], "structure": {"cell": {"a": 11.85, "b": 4.094, "c": 10.397}, "sites": [["Sc", "4c", 0.0168, 0.25, 0.1226], ["Sc", "4c", 0.103, 0.25, 0.4195], ["Sc", "4c", 0.2981, 0.25, 0.1596], ["Ir", "4c", 0.1679, 0.25, 0.8885], ["Ge", "4c", 0.0477, 0.25, 0.6834], ["Ge", "4c", 0.3201, 0.25, 0.5147], ["Ge", "4c", 0.3402, 0.25, 0.755]], "relaxed_in": "r²SCAN", "starting_structure": "a guess, made by putting other elements into another crystal's structure, and relaxing or resizing it with learned potentials"}, "values": {"filled_shells": {"Sc 3d": {"electrons_per_atom": 1.9, "centre_eV": -2.13, "lower_mark_eV": -6.5, "upper_mark_eV": -0.4}, "Ir 5d": {"electrons_per_atom": 8.1, "centre_eV": -3.23, "lower_mark_eV": -5.1, "upper_mark_eV": -1.3}, "Ge 4s": {"electrons_per_atom": 1.4, "centre_eV": -9.44, "lower_mark_eV": -11.4, "upper_mark_eV": -5.0}, "Ge 4p": {"electrons_per_atom": 3.1, "centre_eV": -3.56, "lower_mark_eV": -6.8, "upper_mark_eV": -1.3}}, "states_at_the_fermi_level_per_eV_per_atom": 0.45, "mean_states_per_eV_per_atom_in_ranges_from_the_fermi_level": {"−1.5 to 0 eV": 0.47, "−0.3 to 0 eV": 0.28, "0 to 0.3 eV": 0.64, "0 to 1.5 eV": 0.55}, "shares_at_the_fermi_level_percent": {"Sc 3d": 63, "Ge 4p": 14, "Ir 5d": 14, "Ge 4s": 1, "the rest": 7}, "states_at_the_fermi_level_per_eV_per_atom_of_its_element": {"Sc 3d": 0.66, "Ir 5d": 0.44, "Ge 4s": 0.012, "Ge 4p": 0.15}}, "ground_state": {"method": "r²SCAN", "program": "our DFT code", "energy_above_hull_meV_per_atom": 20, "magnetic_order": "none"}, "notes_on_the_results": {"notes": ["Within 1.5 eV of the Fermi level the density of states, per eV and atom and averaged over about 0.1 eV, is highest (0.89) at the upper end of that range. Within 1.5 eV of the Fermi level it is lowest (0.24) at −0.15 eV."]}, "run_times": {"this_property": ["Our DFT code, r²SCAN single point with density of states (28 atoms, 108 k-points, 672-point k-mesh for the density of states): 3.7 min on 16 vCPUs (Intel Xeon)."]}}